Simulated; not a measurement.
{"series": "Thermal ALD on Co(0001) with O2", "what_changes": "the metal's precursor", "about": "These values are gathered from the members' own records, and the series may have further members that aren't given here. A pair of members is compared in the methods that have both. The methods disagree on it if two put it in opposite orders, each by more than any stated margin, and it's otherwise too close to tell if one is within that margin. Signs are counted likewise. A percentage is null where the mean size is within the margin. Agreement between methods doesn't show that they're right.", "quantities": [{"quantity": "the lowest temperature at which the film grows, limited or not, in K", "methods_and_checks": ["Our own mean-field simulations of thermal ALD on one face of the film, every 25 °C from 50 to 650 °C, with rate constants from plane-wave DFT: rev-vdW-DF2's structures and vibrations, and each functional's single points. Doses are 10 Pa of the precursor for 2 s and 100 Pa of each co-reactant for 10 s. optB88-vdW is close kin to rev-vdW-DF2, and RPBE has no dispersion, which can give a molecule a false barrier to landing. The model has only the film's own surface and buries free carbon only where a quantity says so, so it can miss the decomposition that ends a real window. It assumes that by-products never return, so that an uphill cycle can run, that a dose of Si or B limits itself, and that just one layer of a compound film can react in a cycle, and mixes freely. It also assumes that H and a co-reactant's own species don't crowd the precursor's, though in DFT's layers they do. Many windows rest on that, so a note gives rev-vdW-DF2's value with shared crowding where it differs. Each cycle has its own list of steps, whose choice can change a carbon-bearing precursor's growth hundreds of times, and decide whether there is any. A full layer can jam, since a step's products need their whole size in it, which can give a false lack of growth. Growth can be very sensitive to those sizes: making one residue 7% smaller cut one cycle's a hundredfold, and giving fragments that differ only in H their own sizes, in place of one, moved some onsets by over 200 K, in several functionals alike. Growth counts as the film's where it's near its composition, the precursor doesn't go on depositing with its residues, and no one foreign solid stays favoured, with over one atom a nm² of its foreign elements on the face, through all the doses (in unlimited growth, the precursor's) of the last cycle, or of most of the last ones where they swing. One usually is after some dose, so a real film may be impure. Growth doesn't count as self-limited where a longer dose of the precursor, or of a co-reactant with Al or Zn, was found to raise the deposit steeply, to several layers. All four functionals put every checked deposition from a halide, a carbonyl or RuO4 too far uphill, by about half of its enthalpy's mean size, so a lack of growth, or etching, may be false even where they agree. This model missed our pass mark against published processes (70% of each outcome right, and temperatures within 50 K, better than guessing their median and 75% in order). So did an earlier version, whose cases guided its changes. It ran at its own doses, on flat faces, and is fitted to no case, but wasn't built blind to any. Growth counted, self-limited or not, at any temperature that the paper tried, unless one foreign solid stayed favoured. The figures are rev-vdW-DF2's. Its new cases are too few for a pass. Of 6 processes that grew the metal, it grew it in 3, but all of those are just old cases with one more dose. In 6 that grew an oxide or a nitride, it grew no metal, but nothing else either. For 7 precursors, its temperatures of decomposition were a mean 219 K from the published ones (42% of the absolute temperature; +162 K with its sign), or 120 K (23%; +40 K) if their carbon can become graphite, against 85 K for guessing their median. Many of the published ones are only upper bounds, and one is disputed. On the old cases, which are no test of the changes, it grew the metal in 19 of the 24 that did (RPBE in 4, and rev-vdW-DF2 in 2 if every adsorbate crowds every other), and wrongly in 3 of the 11 that didn't. It was off by 78 K (16%; +58 K) in 18 lowest reported temperatures of growth, against 47 K for guessing, and by 267 K (50%; +255 K) in 8 of decomposition, or 126 K (24%; +37 K) with graphite, against 86 K. Temperatures outside 50 to 650 °C count as those ends, and without graphite 9 of the 15 precursors didn't decompose below 650 °C. Most of the processes that grew the metal burn the ligands of Ru, Rh or Ir, and none confirms the model's growth from a chloride, or of a silicide or an aluminide. The model also missed our pass mark on published processes for Co, Cu, Ni, Pt, W and four nitrides, with no silicide or aluminide among them. They were listed beforehand, but the model was then changed after runs on closely related cycles, and a few weren't calculated. In rev-vdW-DF2 it grew the metal in 13 of 15 that did (7 if every adsorbate crowds every other, and 4 in RPBE), though two of those were only a Cu precursor's own decomposition. The count stayed at 13 until more of nitrogen's steps were added, which made it 14, but that came after these results had been seen, so the gain is no test. It grew the metal in just 2 of 12 more that had been set aside as poorer tests. It grew a conducting nitride in 2 of 10 that did, and only from 450 °C. Of 28 that gave an oxide, another nitride or nothing, it wrongly grew the conductor in 11 (4 with that crowding), and nothing in 14. With O₂ or O₃ as the only co-reactant, all 12 processes of Co, Cu, Ni and W really gave oxides, but it gave the metal in 7. It was off by a mean 122 K (23% of the absolute temperature; +89 K with its sign) in 11 lowest reported temperatures of growth, most of all on the nitrides, against 79 K for guessing their median. In 11 temperatures of decomposition, many only bounds and none on Cu or Ni, it was off by 264 K (51%; +264 K), or 135 K (26%; +84 K) with graphite, against 66 K. Those figures count as 650 °C the 2 that didn't grow below that, and the 7 that didn't decompose (1 with graphite)."], "members": [{"member": "Co(CH2CHCH2)(CO)3", "note": "With shared crowding, none. The cycles already deposit from 373 K in r²SCAN+rVV10 (solid C) and 373 K in optB88-vdW (solid Co3O4), and only the favouring of that solid keeps this from counting. How much of it would form wasn't calculated. At 250 °C rev-vdW-DF2 favours solid C after Co(CH2CHCH2)(CO)3, by 1.08 eV an atom; and Co3O4 after O2, by 0.77 eV an atom. The model keeps such atoms on top, for another dose to remove, so a real film may be less pure, or that solid. With O2 or O3 alone, all 12 checked published processes of Co, Cu, Ni and W gave oxides, which can't grow in these cycles, so the growth of metallic Co is probably false. With no Hubbard U, rev-vdW-DF2 forms CoO from its elements with a static energy of -1.58 eV, 32% less in size than r²SCAN+rVV10's -2.33, so it may miss an oxide. The precursor's carbon has no sink in the model's main runs, so any that stays shuts the face, and limits the growth by assumption. A lack of deposition by the precursor alone, or a window's upper end, is therefore no sign that it's stable. In the other limit, if its carbon can also become graphite with no barrier, which may be too easy, the precursor alone first goes on depositing at 100 °C in rev-vdW-DF2. Only bare C atoms and chains become graphite, so any other fragments can jam the face, and delay that by over 100 K. CoO leaves as fast as its vapour pressure in the model allows at 650 °C in RPBE. That rate is an upper bound, and the pressure can be several powers of ten off, so any etching, onset or end of growth there is unsure. Near or below the simulated amounts of C*, DFT's layers rebuild the face or react, so their saturation is unsure, and a real face may go on reacting.", "rev-vdW-DF2": 373.0, "r²SCAN+rVV10": 398.0, "optB88-vdW": 398.0, "RPBE": 448.0}, {"member": "Co(CO)3(NO)", "note": "None up to 923 K in optB88-vdW. In optB88-vdW it may lie at a temperature above 673 K whose equations couldn't be integrated. With shared crowding, 923 K. How much of it would form wasn't calculated. With O2 or O3 alone, all 12 checked published processes of Co, Cu, Ni and W gave oxides, which can't grow in these cycles, so the growth of metallic Co is probably false. With no Hubbard U, rev-vdW-DF2 forms CoO from its elements with a static energy of -1.58 eV, 32% less in size than r²SCAN+rVV10's -2.33, so it may miss an oxide. The precursor's carbon has no sink in the model's main runs, so any that stays shuts the face, and limits the growth by assumption. A lack of deposition by the precursor alone, or a window's upper end, is therefore no sign that it's stable. In the other limit, if its carbon can also become graphite with no barrier, which may be too easy, the precursor alone first goes on depositing at 225 °C in rev-vdW-DF2. Only bare C atoms and chains become graphite, so any other fragments can jam the face, and delay that by over 100 K. CoO leaves as fast as its vapour pressure in the model allows at 650 °C in RPBE. That rate is an upper bound, and the pressure can be several powers of ten off, so any etching, onset or end of growth there is unsure. Growth counts as self-limited at 275 °C in RPBE, but may not be saturated, since at up to 100 K less the deposit rises steeply with a longer dose.", "rev-vdW-DF2": 898.0, "r²SCAN+rVV10": 748.0, "RPBE": 498.0}, {"member": "Co(EtCp)2", "note": "None up to 923 K in RPBE. With shared crowding, none. The cycles already deposit from 523 K in rev-vdW-DF2 (solid Co3O4), 498 K in r²SCAN+rVV10 (solid Co3O4) and 523 K in optB88-vdW (solid Co3O4), and only the favouring of that solid keeps this from counting. How much of it would form wasn't calculated. At 350 °C rev-vdW-DF2 favours solid C after Co(EtCp)2, by 0.72 eV an atom; and Co3O4 after O2, by 0.69 eV an atom. The model keeps such atoms on top, for another dose to remove, so a real film may be less pure, or that solid. With O2 or O3 alone, all 12 checked published processes of Co, Cu, Ni and W gave oxides, which can't grow in these cycles, so the growth of metallic Co is probably false. With no Hubbard U, rev-vdW-DF2 forms CoO from its elements with a static energy of -1.58 eV, 32% less in size than r²SCAN+rVV10's -2.33, so it may miss an oxide. The precursor's carbon has no sink in the model's main runs, so any that stays shuts the face, and limits the growth by assumption. A lack of deposition by the precursor alone, or a window's upper end, is therefore no sign that it's stable. In the other limit, if its carbon can also become graphite with no barrier, which may be too easy, the precursor alone first goes on depositing at 200 °C in rev-vdW-DF2. Only bare C atoms and chains become graphite, so any other fragments can jam the face, and delay that by over 100 K. CoO leaves as fast as its vapour pressure in the model allows at 650 °C in RPBE. That rate is an upper bound, and the pressure can be several powers of ten off, so any etching, onset or end of growth there is unsure. Near or below the simulated amounts of C*, DFT's layers rebuild the face or react, so their saturation is unsure, and a real face may go on reacting.", "rev-vdW-DF2": 548.0, "r²SCAN+rVV10": 648.0, "optB88-vdW": 573.0}, {"member": "Co(Me-amd)2", "note": "None up to 923 K in RPBE. With shared crowding, none. The cycles already deposit from 523 K in rev-vdW-DF2 (solid Co3O4) and 548 K in optB88-vdW (solid Co3O4), and only the favouring of that solid keeps this from counting. How much of it would form wasn't calculated. At 350 °C rev-vdW-DF2 favours solid C after Co(Me-amd)2, by 0.81 eV an atom; and Co3O4 after O2, by 0.69 eV an atom. The model keeps such atoms on top, for another dose to remove, so a real film may be less pure, or that solid. With O2 or O3 alone, all 12 checked published processes of Co, Cu, Ni and W gave oxides, which can't grow in these cycles, so the growth of metallic Co is probably false. With no Hubbard U, rev-vdW-DF2 forms CoO from its elements with a static energy of -1.58 eV, 32% less in size than r²SCAN+rVV10's -2.33, so it may miss an oxide. The precursor's carbon has no sink in the model's main runs, so any that stays shuts the face, and limits the growth by assumption. A lack of deposition by the precursor alone, or a window's upper end, is therefore no sign that it's stable. In the other limit, if its carbon can also become graphite with no barrier, which may be too easy, the precursor alone first goes on depositing at 250 °C in rev-vdW-DF2. Only bare C atoms and chains become graphite, so any other fragments can jam the face, and delay that by over 100 K. CoO leaves as fast as its vapour pressure in the model allows at 650 °C in RPBE. That rate is an upper bound, and the pressure can be several powers of ten off, so any etching, onset or end of growth there is unsure. Each functional takes free Co(Me-amd)2 at its own lowest spin, with 1 unpaired electron in rev-vdW-DF2, but 3 in r²SCAN+rVV10. On the face they all began from rev-vdW-DF2's spin, so one that favours another may bind it too weakly, by up to several tenths of an eV. Near or below the simulated amounts of C*, DFT's layers rebuild the face or react, so their saturation is unsure, and a real face may go on reacting.", "rev-vdW-DF2": 573.0, "r²SCAN+rVV10": 648.0, "optB88-vdW": 623.0}, {"member": "Co(acac)2", "note": "None up to 923 K in RPBE. With shared crowding, none. The cycles already deposit from 498 K in rev-vdW-DF2 (solid Co3O4), 448 K in r²SCAN+rVV10 (solid Co3O4) and 523 K in optB88-vdW (solid Co3O4), and only the favouring of that solid keeps this from counting. How much of it would form wasn't calculated. At 325 °C rev-vdW-DF2 favours solid C after Co(acac)2, by 0.84 eV an atom; and Co3O4 after O2, by 0.71 eV an atom. The model keeps such atoms on top, for another dose to remove, so a real film may be less pure, or that solid. With O2 or O3 alone, all 12 checked published processes of Co, Cu, Ni and W gave oxides, which can't grow in these cycles, so the growth of metallic Co is probably false. With no Hubbard U, rev-vdW-DF2 forms CoO from its elements with a static energy of -1.58 eV, 32% less in size than r²SCAN+rVV10's -2.33, so it may miss an oxide. The precursor's carbon has no sink in the model's main runs, so any that stays shuts the face, and limits the growth by assumption. A lack of deposition by the precursor alone, or a window's upper end, is therefore no sign that it's stable. In the other limit, if its carbon can also become graphite with no barrier, which may be too easy, the precursor alone first goes on depositing at 150 °C in rev-vdW-DF2. Only bare C atoms and chains become graphite, so any other fragments can jam the face, and delay that by over 100 K. CoO leaves as fast as its vapour pressure in the model allows at 650 °C in RPBE. That rate is an upper bound, and the pressure can be several powers of ten off, so any etching, onset or end of growth there is unsure. Each functional takes free Co(acac)2 at its own lowest spin, with 1 unpaired electron in rev-vdW-DF2, but 3 in r²SCAN+rVV10. On the face they all began from rev-vdW-DF2's spin, so one that favours another may bind it too weakly, by up to several tenths of an eV. At 225 °C in rev-vdW-DF2 the cycles don't settle, but swing, and their mean is given. Such swings need the model's uniform layer, and may not be real. Near or below the simulated amounts of C*, DFT's layers rebuild the face or react, so their saturation is unsure, and a real face may go on reacting.", "rev-vdW-DF2": 523.0, "r²SCAN+rVV10": 548.0, "optB88-vdW": 548.0}, {"member": "Co(acac)3", "note": "None up to 923 K in RPBE. With shared crowding, none. The cycles already deposit from 573 K in r²SCAN+rVV10 (solid Co3O4) and 523 K in optB88-vdW (solid Co3O4), and only the favouring of that solid keeps this from counting. How much of it would form wasn't calculated. At 325 °C rev-vdW-DF2 favours solid C after Co(acac)3, by 0.75 eV an atom; and Co3O4 after O2, by 0.71 eV an atom. The model keeps such atoms on top, for another dose to remove, so a real film may be less pure, or that solid. With O2 or O3 alone, all 12 checked published processes of Co, Cu, Ni and W gave oxides, which can't grow in these cycles, so the growth of metallic Co is probably false. With no Hubbard U, rev-vdW-DF2 forms CoO from its elements with a static energy of -1.58 eV, 32% less in size than r²SCAN+rVV10's -2.33, so it may miss an oxide. As the precursor lands, a ligand already lets go of much of its hold on the metal, so its binding includes that, and its first barriers aren't those of the whole molecule. Whether a search finds such a form is partly chance, and can make similar precursors' binding differ by over 2 eV. The precursor's carbon has no sink in the model's main runs, so any that stays shuts the face, and limits the growth by assumption. A lack of deposition by the precursor alone, or a window's upper end, is therefore no sign that it's stable. In the other limit, if its carbon can also become graphite with no barrier, which may be too easy, the precursor alone first goes on depositing at 175 °C in rev-vdW-DF2. Only bare C atoms and chains become graphite, so any other fragments can jam the face, and delay that by over 100 K. CoO leaves as fast as its vapour pressure in the model allows at 650 °C in RPBE. That rate is an upper bound, and the pressure can be several powers of ten off, so any etching, onset or end of growth there is unsure. Near or below the simulated amounts of C*, DFT's layers rebuild the face or react, so their saturation is unsure, and a real face may go on reacting.", "rev-vdW-DF2": 498.0, "r²SCAN+rVV10": 648.0, "optB88-vdW": 548.0}, {"member": "Co(iPr-amd)2", "note": "None up to 923 K in RPBE. With shared crowding, none. The cycles already deposit from 573 K in r²SCAN+rVV10 (solid Co3O4), and only the favouring of that solid keeps this from counting. How much of it would form wasn't calculated. At 375 °C rev-vdW-DF2 favours solid C after Co(iPr-amd)2, by 0.69 eV an atom; and Co3O4 after O2, by 0.67 eV an atom. The model keeps such atoms on top, for another dose to remove, so a real film may be less pure, or that solid. With O2 or O3 alone, all 12 checked published processes of Co, Cu, Ni and W gave oxides, which can't grow in these cycles, so the growth of metallic Co is probably false. With no Hubbard U, rev-vdW-DF2 forms CoO from its elements with a static energy of -1.58 eV, 32% less in size than r²SCAN+rVV10's -2.33, so it may miss an oxide. As the precursor lands, a ligand already lets go of much of its hold on the metal, so its binding includes that, and its first barriers aren't those of the whole molecule. Whether a search finds such a form is partly chance, and can make similar precursors' binding differ by over 2 eV. The precursor's carbon has no sink in the model's main runs, so any that stays shuts the face, and limits the growth by assumption. A lack of deposition by the precursor alone, or a window's upper end, is therefore no sign that it's stable. In the other limit, if its carbon can also become graphite with no barrier, which may be too easy, the precursor alone first goes on depositing at 375 °C in rev-vdW-DF2. Only bare C atoms and chains become graphite, so any other fragments can jam the face, and delay that by over 100 K. CoO leaves as fast as its vapour pressure in the model allows at 650 °C in RPBE. That rate is an upper bound, and the pressure can be several powers of ten off, so any etching, onset or end of growth there is unsure. Each functional takes free Co(iPr-amd)2 at its own lowest spin, with 1 unpaired electron in rev-vdW-DF2, but 3 in r²SCAN+rVV10 and 3 in RPBE. On the face they all began from rev-vdW-DF2's spin, so one that favours another may bind it too weakly, by up to several tenths of an eV. Near or below the simulated amounts of C*, DFT's layers rebuild the face or react, so their saturation is unsure, and a real face may go on reacting.", "rev-vdW-DF2": 623.0, "r²SCAN+rVV10": 598.0, "optB88-vdW": 623.0}, {"member": "Co(tmeda)Cl2", "note": "None up to 923 K in rev-vdW-DF2, r²SCAN+rVV10, optB88-vdW and RPBE. With no Hubbard U, rev-vdW-DF2 forms CoO from its elements with a static energy of -1.58 eV, 32% less in size than r²SCAN+rVV10's -2.33, so it may miss an oxide. The precursor's carbon has no sink in the model's main runs, so any that stays shuts the face, and limits the growth by assumption. A lack of deposition by the precursor alone, or a window's upper end, is therefore no sign that it's stable. In the other limit, if its carbon can also become graphite with no barrier, which may be too easy, the precursor alone still stops up to 650 °C in rev-vdW-DF2. Other residues, or fragments that don't reach bare C, can still shut the face, so that is no sign of stability either. CoO leaves as fast as its vapour pressure in the model allows at 650 °C in RPBE. That rate is an upper bound, and the pressure can be several powers of ten off, so any etching, onset or end of growth there is unsure."}, {"member": "Co2(CO)8", "note": "Perhaps lower in rev-vdW-DF2, r²SCAN+rVV10, optB88-vdW and RPBE. With shared crowding, 898 K. At 50 °C rev-vdW-DF2 favours solid Co3O4 after O2, by 0.91 eV an atom. The model keeps such atoms on top, for another dose to remove, so a real film may be less pure, or that solid. With O2 or O3 alone, all 12 checked published processes of Co, Cu, Ni and W gave oxides, which can't grow in these cycles, so the growth of metallic Co is probably false. With no Hubbard U, rev-vdW-DF2 forms CoO from its elements with a static energy of -1.58 eV, 32% less in size than r²SCAN+rVV10's -2.33, so it may miss an oxide. The precursor's carbon has no sink in the model's main runs, so any that stays shuts the face, and limits the growth by assumption. A lack of deposition by the precursor alone, or a window's upper end, is therefore no sign that it's stable. In the other limit, if its carbon can also become graphite with no barrier, which may be too easy, the precursor alone first goes on depositing at 50 °C in rev-vdW-DF2. Only bare C atoms and chains become graphite, so any other fragments can jam the face, and delay that by over 100 K. CoO leaves as fast as its vapour pressure in the model allows at 650 °C in RPBE. That rate is an upper bound, and the pressure can be several powers of ten off, so any etching, onset or end of growth there is unsure.", "rev-vdW-DF2": 323.0, "r²SCAN+rVV10": 323.0, "optB88-vdW": 323.0, "RPBE": 323.0}, {"member": "CoCl2", "note": "None up to 923 K in rev-vdW-DF2, r²SCAN+rVV10, optB88-vdW and RPBE. The cycles already deposit from 723 K in rev-vdW-DF2 (solid Co3O4) and 748 K in optB88-vdW (solid Co3O4), and only the favouring of that solid keeps this from counting. How much of it would form wasn't calculated. With O2 or O3 alone, all 12 checked published processes of Co, Cu, Ni and W gave oxides, which can't grow in these cycles, so the growth of metallic Co is probably false. For this halide the functionals may err downhill. rev-vdW-DF2's enthalpy of 1/2 [CoCl2]2(g) → Co(s) + Cl2(g) at 25 °C is 0.99 eV, 40% under ωB97M-V's 1.66 (which uses the metal's measured sublimation), and optB88-vdW's is near it. So their growth, above all by the precursor alone, may be false or begin too cold. With no Hubbard U, rev-vdW-DF2 forms CoO from its elements with a static energy of -1.58 eV, 32% less in size than r²SCAN+rVV10's -2.33, so it may miss an oxide. CoO leaves as fast as its vapour pressure in the model allows at 650 °C in RPBE. That rate is an upper bound, and the pressure can be several powers of ten off, so any etching, onset or end of growth there is unsure. In rev-vdW-DF2 CoCl2's dose is over 10,000 times its vapour pressure at 50 to 225 °C, so it would probably just condense there. The model doesn't let it, so any growth there may be false."}, {"member": "CoCp(CO)2", "note": "With shared crowding, 923 K. The cycles already deposit from 498 K in r²SCAN+rVV10 (solid C) and 498 K in optB88-vdW (solid Co3O4), and only the favouring of that solid keeps this from counting. How much of it would form wasn't calculated. At 300 °C rev-vdW-DF2 favours solid C after CoCp(CO)2, by 0.99 eV an atom; and Co3O4 after O2, by 0.73 eV an atom. The model keeps such atoms on top, for another dose to remove, so a real film may be less pure, or that solid. With O2 or O3 alone, all 12 checked published processes of Co, Cu, Ni and W gave oxides, which can't grow in these cycles, so the growth of metallic Co is probably false. With no Hubbard U, rev-vdW-DF2 forms CoO from its elements with a static energy of -1.58 eV, 32% less in size than r²SCAN+rVV10's -2.33, so it may miss an oxide. The precursor's carbon has no sink in the model's main runs, so any that stays shuts the face, and limits the growth by assumption. A lack of deposition by the precursor alone, or a window's upper end, is therefore no sign that it's stable. In the other limit, if its carbon can also become graphite with no barrier, which may be too easy, the precursor alone first goes on depositing at 225 °C in rev-vdW-DF2. Only bare C atoms and chains become graphite, so any other fragments can jam the face, and delay that by over 100 K. CoO leaves as fast as its vapour pressure in the model allows at 650 °C in RPBE. That rate is an upper bound, and the pressure can be several powers of ten off, so any etching, onset or end of growth there is unsure. ", "r²SCAN+rVV10": 598.0, "optB88-vdW": 623.0, "RPBE": 623.0}, {"member": "CoCp2", "note": "None up to 923 K in RPBE. With shared crowding, none. The cycles already deposit from 498 K in rev-vdW-DF2 (solid Co3O4), 523 K in r²SCAN+rVV10 (solid Co3O4) and 523 K in optB88-vdW (solid Co3O4), and only the favouring of that solid keeps this from counting. How much of it would form wasn't calculated. At 350 °C rev-vdW-DF2 favours solid C after CoCp2, by 0.90 eV an atom; and Co3O4 after O2, by 0.69 eV an atom. The model keeps such atoms on top, for another dose to remove, so a real film may be less pure, or that solid. With O2 or O3 alone, all 12 checked published processes of Co, Cu, Ni and W gave oxides, which can't grow in these cycles, so the growth of metallic Co is probably false. With no Hubbard U, rev-vdW-DF2 forms CoO from its elements with a static energy of -1.58 eV, 32% less in size than r²SCAN+rVV10's -2.33, so it may miss an oxide. The precursor's carbon has no sink in the model's main runs, so any that stays shuts the face, and limits the growth by assumption. A lack of deposition by the precursor alone, or a window's upper end, is therefore no sign that it's stable. In the other limit, if its carbon can also become graphite with no barrier, which may be too easy, the precursor alone first goes on depositing at 200 °C in rev-vdW-DF2. Only bare C atoms and chains become graphite, so any other fragments can jam the face, and delay that by over 100 K. CoO leaves as fast as its vapour pressure in the model allows at 650 °C in RPBE. That rate is an upper bound, and the pressure can be several powers of ten off, so any etching, onset or end of growth there is unsure.", "rev-vdW-DF2": 548.0, "r²SCAN+rVV10": 648.0, "optB88-vdW": 598.0}, {"member": "CoH(PF3)4", "note": "None up to 923 K in rev-vdW-DF2, r²SCAN+rVV10, optB88-vdW and RPBE. How much of it would form wasn't calculated. With O2 or O3 alone, all 12 checked published processes of Co, Cu, Ni and W gave oxides, which can't grow in these cycles, so the growth of metallic Co is probably false. With no Hubbard U, rev-vdW-DF2 forms CoO from its elements with a static energy of -1.58 eV, 32% less in size than r²SCAN+rVV10's -2.33, so it may miss an oxide. CoO leaves as fast as its vapour pressure in the model allows at 650 °C in RPBE. That rate is an upper bound, and the pressure can be several powers of ten off, so any etching, onset or end of growth there is unsure."}]}, {"quantity": "the lowest temperature at which the precursor by itself goes on depositing its metal, or a carbide, nitride, oxide or phosphide of it, in K", "methods_and_checks": ["Our own mean-field simulations of thermal ALD on one face of the film, every 25 °C from 50 to 650 °C, with rate constants from plane-wave DFT: rev-vdW-DF2's structures and vibrations, and each functional's single points. Doses are 10 Pa of the precursor for 2 s and 100 Pa of each co-reactant for 10 s. optB88-vdW is close kin to rev-vdW-DF2, and RPBE has no dispersion, which can give a molecule a false barrier to landing. The model has only the film's own surface and buries free carbon only where a quantity says so, so it can miss the decomposition that ends a real window. It assumes that by-products never return, so that an uphill cycle can run, that a dose of Si or B limits itself, and that just one layer of a compound film can react in a cycle, and mixes freely. It also assumes that H and a co-reactant's own species don't crowd the precursor's, though in DFT's layers they do. Many windows rest on that, so a note gives rev-vdW-DF2's value with shared crowding where it differs. Each cycle has its own list of steps, whose choice can change a carbon-bearing precursor's growth hundreds of times, and decide whether there is any. A full layer can jam, since a step's products need their whole size in it, which can give a false lack of growth. Growth can be very sensitive to those sizes: making one residue 7% smaller cut one cycle's a hundredfold, and giving fragments that differ only in H their own sizes, in place of one, moved some onsets by over 200 K, in several functionals alike. Growth counts as the film's where it's near its composition, the precursor doesn't go on depositing with its residues, and no one foreign solid stays favoured, with over one atom a nm² of its foreign elements on the face, through all the doses (in unlimited growth, the precursor's) of the last cycle, or of most of the last ones where they swing. One usually is after some dose, so a real film may be impure. Growth doesn't count as self-limited where a longer dose of the precursor, or of a co-reactant with Al or Zn, was found to raise the deposit steeply, to several layers. All four functionals put every checked deposition from a halide, a carbonyl or RuO4 too far uphill, by about half of its enthalpy's mean size, so a lack of growth, or etching, may be false even where they agree. This model missed our pass mark against published processes (70% of each outcome right, and temperatures within 50 K, better than guessing their median and 75% in order). So did an earlier version, whose cases guided its changes. It ran at its own doses, on flat faces, and is fitted to no case, but wasn't built blind to any. Growth counted, self-limited or not, at any temperature that the paper tried, unless one foreign solid stayed favoured. The figures are rev-vdW-DF2's. Its new cases are too few for a pass. Of 6 processes that grew the metal, it grew it in 3, but all of those are just old cases with one more dose. In 6 that grew an oxide or a nitride, it grew no metal, but nothing else either. For 7 precursors, its temperatures of decomposition were a mean 219 K from the published ones (42% of the absolute temperature; +162 K with its sign), or 120 K (23%; +40 K) if their carbon can become graphite, against 85 K for guessing their median. Many of the published ones are only upper bounds, and one is disputed. On the old cases, which are no test of the changes, it grew the metal in 19 of the 24 that did (RPBE in 4, and rev-vdW-DF2 in 2 if every adsorbate crowds every other), and wrongly in 3 of the 11 that didn't. It was off by 78 K (16%; +58 K) in 18 lowest reported temperatures of growth, against 47 K for guessing, and by 267 K (50%; +255 K) in 8 of decomposition, or 126 K (24%; +37 K) with graphite, against 86 K. Temperatures outside 50 to 650 °C count as those ends, and without graphite 9 of the 15 precursors didn't decompose below 650 °C. Most of the processes that grew the metal burn the ligands of Ru, Rh or Ir, and none confirms the model's growth from a chloride, or of a silicide or an aluminide. The model also missed our pass mark on published processes for Co, Cu, Ni, Pt, W and four nitrides, with no silicide or aluminide among them. They were listed beforehand, but the model was then changed after runs on closely related cycles, and a few weren't calculated. In rev-vdW-DF2 it grew the metal in 13 of 15 that did (7 if every adsorbate crowds every other, and 4 in RPBE), though two of those were only a Cu precursor's own decomposition. The count stayed at 13 until more of nitrogen's steps were added, which made it 14, but that came after these results had been seen, so the gain is no test. It grew the metal in just 2 of 12 more that had been set aside as poorer tests. It grew a conducting nitride in 2 of 10 that did, and only from 450 °C. Of 28 that gave an oxide, another nitride or nothing, it wrongly grew the conductor in 11 (4 with that crowding), and nothing in 14. With O₂ or O₃ as the only co-reactant, all 12 processes of Co, Cu, Ni and W really gave oxides, but it gave the metal in 7. It was off by a mean 122 K (23% of the absolute temperature; +89 K with its sign) in 11 lowest reported temperatures of growth, most of all on the nitrides, against 79 K for guessing their median. In 11 temperatures of decomposition, many only bounds and none on Cu or Ni, it was off by 264 K (51%; +264 K), or 135 K (26%; +84 K) with graphite, against 66 K. Those figures count as 650 °C the 2 that didn't grow below that, and the 7 that didn't decompose (1 with graphite)."], "members": [{"member": "Co(CH2CHCH2)(CO)3", "note": "No temperature can be given in rev-vdW-DF2, optB88-vdW and RPBE. With shared crowding, 748 K. With no Hubbard U, rev-vdW-DF2 forms CoO from its elements with a static energy of -1.58 eV, 32% less in size than r²SCAN+rVV10's -2.33, so it may miss an oxide. The precursor's carbon has no sink in the model's main runs, so any that stays shuts the face, and limits the growth by assumption. A lack of deposition by the precursor alone, or a window's upper end, is therefore no sign that it's stable. In the other limit, if its carbon can also become graphite with no barrier, which may be too easy, the precursor alone first goes on depositing at 100 °C in rev-vdW-DF2. Only bare C atoms and chains become graphite, so any other fragments can jam the face, and delay that by over 100 K. Near or below the simulated amounts of C*, DFT's layers rebuild the face or react, so their saturation is unsure, and a real face may go on reacting."}, {"member": "Co(CO)3(NO)", "note": "No temperature can be given in RPBE. With no Hubbard U, rev-vdW-DF2 forms CoO from its elements with a static energy of -1.58 eV, 32% less in size than r²SCAN+rVV10's -2.33, so it may miss an oxide. The precursor's carbon has no sink in the model's main runs, so any that stays shuts the face, and limits the growth by assumption. A lack of deposition by the precursor alone, or a window's upper end, is therefore no sign that it's stable. In the other limit, if its carbon can also become graphite with no barrier, which may be too easy, the precursor alone first goes on depositing at 225 °C in rev-vdW-DF2. Only bare C atoms and chains become graphite, so any other fragments can jam the face, and delay that by over 100 K.", "rev-vdW-DF2": 498.0, "r²SCAN+rVV10": 448.0, "optB88-vdW": 498.0}, {"member": "Co(EtCp)2", "note": "No temperature can be given in rev-vdW-DF2, r²SCAN+rVV10, optB88-vdW and RPBE. The precursor's carbon has no sink in the model's main runs, so any that stays shuts the face, and limits the growth by assumption. A lack of deposition by the precursor alone, or a window's upper end, is therefore no sign that it's stable. In the other limit, if its carbon can also become graphite with no barrier, which may be too easy, the precursor alone first goes on depositing at 200 °C in rev-vdW-DF2. Only bare C atoms and chains become graphite, so any other fragments can jam the face, and delay that by over 100 K. Near or below the simulated amounts of C*, DFT's layers rebuild the face or react, so their saturation is unsure, and a real face may go on reacting."}, {"member": "Co(Me-amd)2", "note": "No temperature can be given in rev-vdW-DF2, r²SCAN+rVV10, optB88-vdW and RPBE. The precursor's carbon has no sink in the model's main runs, so any that stays shuts the face, and limits the growth by assumption. A lack of deposition by the precursor alone, or a window's upper end, is therefore no sign that it's stable. In the other limit, if its carbon can also become graphite with no barrier, which may be too easy, the precursor alone first goes on depositing at 250 °C in rev-vdW-DF2. Only bare C atoms and chains become graphite, so any other fragments can jam the face, and delay that by over 100 K. Each functional takes free Co(Me-amd)2 at its own lowest spin, with 1 unpaired electron in rev-vdW-DF2, but 3 in r²SCAN+rVV10. On the face they all began from rev-vdW-DF2's spin, so one that favours another may bind it too weakly, by up to several tenths of an eV. Near or below the simulated amounts of C*, DFT's layers rebuild the face or react, so their saturation is unsure, and a real face may go on reacting."}, {"member": "Co(acac)2", "note": "No temperature can be given in rev-vdW-DF2, r²SCAN+rVV10, optB88-vdW and RPBE. With no Hubbard U, rev-vdW-DF2 forms CoO from its elements with a static energy of -1.58 eV, 32% less in size than r²SCAN+rVV10's -2.33, so it may miss an oxide. The precursor's carbon has no sink in the model's main runs, so any that stays shuts the face, and limits the growth by assumption. A lack of deposition by the precursor alone, or a window's upper end, is therefore no sign that it's stable. In the other limit, if its carbon can also become graphite with no barrier, which may be too easy, the precursor alone first goes on depositing at 150 °C in rev-vdW-DF2. Only bare C atoms and chains become graphite, so any other fragments can jam the face, and delay that by over 100 K. Each functional takes free Co(acac)2 at its own lowest spin, with 1 unpaired electron in rev-vdW-DF2, but 3 in r²SCAN+rVV10. On the face they all began from rev-vdW-DF2's spin, so one that favours another may bind it too weakly, by up to several tenths of an eV. Near or below the simulated amounts of C*, DFT's layers rebuild the face or react, so their saturation is unsure, and a real face may go on reacting."}, {"member": "Co(acac)3", "note": "No temperature can be given in rev-vdW-DF2, r²SCAN+rVV10, optB88-vdW and RPBE. With no Hubbard U, rev-vdW-DF2 forms CoO from its elements with a static energy of -1.58 eV, 32% less in size than r²SCAN+rVV10's -2.33, so it may miss an oxide. As the precursor lands, a ligand already lets go of much of its hold on the metal, so its binding includes that, and its first barriers aren't those of the whole molecule. Whether a search finds such a form is partly chance, and can make similar precursors' binding differ by over 2 eV. The precursor's carbon has no sink in the model's main runs, so any that stays shuts the face, and limits the growth by assumption. A lack of deposition by the precursor alone, or a window's upper end, is therefore no sign that it's stable. In the other limit, if its carbon can also become graphite with no barrier, which may be too easy, the precursor alone first goes on depositing at 175 °C in rev-vdW-DF2. Only bare C atoms and chains become graphite, so any other fragments can jam the face, and delay that by over 100 K. Near or below the simulated amounts of C*, DFT's layers rebuild the face or react, so their saturation is unsure, and a real face may go on reacting."}, {"member": "Co(iPr-amd)2", "note": "No temperature can be given in rev-vdW-DF2, r²SCAN+rVV10, optB88-vdW and RPBE. As the precursor lands, a ligand already lets go of much of its hold on the metal, so its binding includes that, and its first barriers aren't those of the whole molecule. Whether a search finds such a form is partly chance, and can make similar precursors' binding differ by over 2 eV. The precursor's carbon has no sink in the model's main runs, so any that stays shuts the face, and limits the growth by assumption. A lack of deposition by the precursor alone, or a window's upper end, is therefore no sign that it's stable. In the other limit, if its carbon can also become graphite with no barrier, which may be too easy, the precursor alone first goes on depositing at 375 °C in rev-vdW-DF2. Only bare C atoms and chains become graphite, so any other fragments can jam the face, and delay that by over 100 K. Each functional takes free Co(iPr-amd)2 at its own lowest spin, with 1 unpaired electron in rev-vdW-DF2, but 3 in r²SCAN+rVV10 and 3 in RPBE. On the face they all began from rev-vdW-DF2's spin, so one that favours another may bind it too weakly, by up to several tenths of an eV. Near or below the simulated amounts of C*, DFT's layers rebuild the face or react, so their saturation is unsure, and a real face may go on reacting."}, {"member": "Co(tmeda)Cl2", "note": "No temperature can be given in rev-vdW-DF2, r²SCAN+rVV10, optB88-vdW and RPBE. The precursor's carbon has no sink in the model's main runs, so any that stays shuts the face, and limits the growth by assumption. A lack of deposition by the precursor alone, or a window's upper end, is therefore no sign that it's stable. In the other limit, if its carbon can also become graphite with no barrier, which may be too easy, the precursor alone still stops up to 650 °C in rev-vdW-DF2. Other residues, or fragments that don't reach bare C, can still shut the face, so that is no sign of stability either."}, {"member": "Co2(CO)8", "note": "Perhaps lower in rev-vdW-DF2, r²SCAN+rVV10, optB88-vdW and RPBE. With no Hubbard U, rev-vdW-DF2 forms CoO from its elements with a static energy of -1.58 eV, 32% less in size than r²SCAN+rVV10's -2.33, so it may miss an oxide. The precursor's carbon has no sink in the model's main runs, so any that stays shuts the face, and limits the growth by assumption. A lack of deposition by the precursor alone, or a window's upper end, is therefore no sign that it's stable. In the other limit, if its carbon can also become graphite with no barrier, which may be too easy, the precursor alone first goes on depositing at 50 °C in rev-vdW-DF2. Only bare C atoms and chains become graphite, so any other fragments can jam the face, and delay that by over 100 K.", "rev-vdW-DF2": 323.0, "r²SCAN+rVV10": 323.0, "optB88-vdW": 323.0, "RPBE": 323.0}, {"member": "CoCl2", "note": "None up to 923 K in r²SCAN+rVV10 and RPBE. For this halide the functionals may err downhill. rev-vdW-DF2's enthalpy of 1/2 [CoCl2]2(g) → Co(s) + Cl2(g) at 25 °C is 0.99 eV, 40% under ωB97M-V's 1.66 (which uses the metal's measured sublimation), and optB88-vdW's is near it. So their growth, above all by the precursor alone, may be false or begin too cold. In rev-vdW-DF2 CoCl2's dose is over 10,000 times its vapour pressure at 50 to 225 °C, so it would probably just condense there. The model doesn't let it, so any growth there may be false.", "rev-vdW-DF2": 573.0, "optB88-vdW": 623.0}, {"member": "CoCp(CO)2", "note": "No temperature can be given in rev-vdW-DF2, r²SCAN+rVV10, optB88-vdW and RPBE. With no Hubbard U, rev-vdW-DF2 forms CoO from its elements with a static energy of -1.58 eV, 32% less in size than r²SCAN+rVV10's -2.33, so it may miss an oxide. The precursor's carbon has no sink in the model's main runs, so any that stays shuts the face, and limits the growth by assumption. A lack of deposition by the precursor alone, or a window's upper end, is therefore no sign that it's stable. In the other limit, if its carbon can also become graphite with no barrier, which may be too easy, the precursor alone first goes on depositing at 225 °C in rev-vdW-DF2. Only bare C atoms and chains become graphite, so any other fragments can jam the face, and delay that by over 100 K."}, {"member": "CoCp2", "note": "No temperature can be given in rev-vdW-DF2, r²SCAN+rVV10, optB88-vdW and RPBE. The precursor's carbon has no sink in the model's main runs, so any that stays shuts the face, and limits the growth by assumption. A lack of deposition by the precursor alone, or a window's upper end, is therefore no sign that it's stable. In the other limit, if its carbon can also become graphite with no barrier, which may be too easy, the precursor alone first goes on depositing at 200 °C in rev-vdW-DF2. Only bare C atoms and chains become graphite, so any other fragments can jam the face, and delay that by over 100 K."}, {"member": "CoH(PF3)4", "note": "None up to 923 K in RPBE. Perhaps lower in optB88-vdW.", "rev-vdW-DF2": 348.0, "r²SCAN+rVV10": 573.0, "optB88-vdW": 323.0}]}, {"quantity": "the lowest temperature at which one dose of the precursor by itself leaves a C atom a nm² in broken ligands, in K", "methods_and_checks": ["Our own mean-field simulations of thermal ALD on one face of the film, every 25 °C from 50 to 650 °C, with rate constants from plane-wave DFT: rev-vdW-DF2's structures and vibrations, and each functional's single points. Doses are 10 Pa of the precursor for 2 s and 100 Pa of each co-reactant for 10 s. optB88-vdW is close kin to rev-vdW-DF2, and RPBE has no dispersion, which can give a molecule a false barrier to landing. The model has only the film's own surface and buries free carbon only where a quantity says so, so it can miss the decomposition that ends a real window. It assumes that by-products never return, so that an uphill cycle can run, that a dose of Si or B limits itself, and that just one layer of a compound film can react in a cycle, and mixes freely. It also assumes that H and a co-reactant's own species don't crowd the precursor's, though in DFT's layers they do. Many windows rest on that, so a note gives rev-vdW-DF2's value with shared crowding where it differs. Each cycle has its own list of steps, whose choice can change a carbon-bearing precursor's growth hundreds of times, and decide whether there is any. A full layer can jam, since a step's products need their whole size in it, which can give a false lack of growth. Growth can be very sensitive to those sizes: making one residue 7% smaller cut one cycle's a hundredfold, and giving fragments that differ only in H their own sizes, in place of one, moved some onsets by over 200 K, in several functionals alike. Growth counts as the film's where it's near its composition, the precursor doesn't go on depositing with its residues, and no one foreign solid stays favoured, with over one atom a nm² of its foreign elements on the face, through all the doses (in unlimited growth, the precursor's) of the last cycle, or of most of the last ones where they swing. One usually is after some dose, so a real film may be impure. Growth doesn't count as self-limited where a longer dose of the precursor, or of a co-reactant with Al or Zn, was found to raise the deposit steeply, to several layers. All four functionals put every checked deposition from a halide, a carbonyl or RuO4 too far uphill, by about half of its enthalpy's mean size, so a lack of growth, or etching, may be false even where they agree. This model missed our pass mark against published processes (70% of each outcome right, and temperatures within 50 K, better than guessing their median and 75% in order). So did an earlier version, whose cases guided its changes. It ran at its own doses, on flat faces, and is fitted to no case, but wasn't built blind to any. Growth counted, self-limited or not, at any temperature that the paper tried, unless one foreign solid stayed favoured. The figures are rev-vdW-DF2's. Its new cases are too few for a pass. Of 6 processes that grew the metal, it grew it in 3, but all of those are just old cases with one more dose. In 6 that grew an oxide or a nitride, it grew no metal, but nothing else either. For 7 precursors, its temperatures of decomposition were a mean 219 K from the published ones (42% of the absolute temperature; +162 K with its sign), or 120 K (23%; +40 K) if their carbon can become graphite, against 85 K for guessing their median. Many of the published ones are only upper bounds, and one is disputed. On the old cases, which are no test of the changes, it grew the metal in 19 of the 24 that did (RPBE in 4, and rev-vdW-DF2 in 2 if every adsorbate crowds every other), and wrongly in 3 of the 11 that didn't. It was off by 78 K (16%; +58 K) in 18 lowest reported temperatures of growth, against 47 K for guessing, and by 267 K (50%; +255 K) in 8 of decomposition, or 126 K (24%; +37 K) with graphite, against 86 K. Temperatures outside 50 to 650 °C count as those ends, and without graphite 9 of the 15 precursors didn't decompose below 650 °C. Most of the processes that grew the metal burn the ligands of Ru, Rh or Ir, and none confirms the model's growth from a chloride, or of a silicide or an aluminide. The model also missed our pass mark on published processes for Co, Cu, Ni, Pt, W and four nitrides, with no silicide or aluminide among them. They were listed beforehand, but the model was then changed after runs on closely related cycles, and a few weren't calculated. In rev-vdW-DF2 it grew the metal in 13 of 15 that did (7 if every adsorbate crowds every other, and 4 in RPBE), though two of those were only a Cu precursor's own decomposition. The count stayed at 13 until more of nitrogen's steps were added, which made it 14, but that came after these results had been seen, so the gain is no test. It grew the metal in just 2 of 12 more that had been set aside as poorer tests. It grew a conducting nitride in 2 of 10 that did, and only from 450 °C. Of 28 that gave an oxide, another nitride or nothing, it wrongly grew the conductor in 11 (4 with that crowding), and nothing in 14. With O₂ or O₃ as the only co-reactant, all 12 processes of Co, Cu, Ni and W really gave oxides, but it gave the metal in 7. It was off by a mean 122 K (23% of the absolute temperature; +89 K with its sign) in 11 lowest reported temperatures of growth, most of all on the nitrides, against 79 K for guessing their median. In 11 temperatures of decomposition, many only bounds and none on Cu or Ni, it was off by 264 K (51%; +264 K), or 135 K (26%; +84 K) with graphite, against 66 K. Those figures count as 650 °C the 2 that didn't grow below that, and the 7 that didn't decompose (1 with graphite)."], "members": [{"member": "Co(CH2CHCH2)(CO)3", "note": "Perhaps lower in rev-vdW-DF2, r²SCAN+rVV10, optB88-vdW and RPBE. With no Hubbard U, rev-vdW-DF2 forms CoO from its elements with a static energy of -1.58 eV, 32% less in size than r²SCAN+rVV10's -2.33, so it may miss an oxide. The precursor's carbon has no sink in the model's main runs, so any that stays shuts the face, and limits the growth by assumption. A lack of deposition by the precursor alone, or a window's upper end, is therefore no sign that it's stable. In the other limit, if its carbon can also become graphite with no barrier, which may be too easy, the precursor alone first goes on depositing at 100 °C in rev-vdW-DF2. Only bare C atoms and chains become graphite, so any other fragments can jam the face, and delay that by over 100 K. Near or below the simulated amounts of C*, DFT's layers rebuild the face or react, so their saturation is unsure, and a real face may go on reacting.", "rev-vdW-DF2": 323.0, "r²SCAN+rVV10": 323.0, "optB88-vdW": 323.0, "RPBE": 323.0}, {"member": "Co(CO)3(NO)", "note": "None up to 923 K in rev-vdW-DF2, r²SCAN+rVV10, optB88-vdW and RPBE. In optB88-vdW it may lie at a temperature above 673 K whose equations couldn't be integrated. With no Hubbard U, rev-vdW-DF2 forms CoO from its elements with a static energy of -1.58 eV, 32% less in size than r²SCAN+rVV10's -2.33, so it may miss an oxide. The precursor's carbon has no sink in the model's main runs, so any that stays shuts the face, and limits the growth by assumption. A lack of deposition by the precursor alone, or a window's upper end, is therefore no sign that it's stable. In the other limit, if its carbon can also become graphite with no barrier, which may be too easy, the precursor alone first goes on depositing at 225 °C in rev-vdW-DF2. Only bare C atoms and chains become graphite, so any other fragments can jam the face, and delay that by over 100 K."}, {"member": "Co(EtCp)2", "note": "None up to 923 K in RPBE. Perhaps lower in rev-vdW-DF2, r²SCAN+rVV10 and optB88-vdW. The precursor's carbon has no sink in the model's main runs, so any that stays shuts the face, and limits the growth by assumption. A lack of deposition by the precursor alone, or a window's upper end, is therefore no sign that it's stable. In the other limit, if its carbon can also become graphite with no barrier, which may be too easy, the precursor alone first goes on depositing at 200 °C in rev-vdW-DF2. Only bare C atoms and chains become graphite, so any other fragments can jam the face, and delay that by over 100 K. Near or below the simulated amounts of C*, DFT's layers rebuild the face or react, so their saturation is unsure, and a real face may go on reacting.", "rev-vdW-DF2": 323.0, "r²SCAN+rVV10": 323.0, "optB88-vdW": 323.0}, {"member": "Co(Me-amd)2", "note": "None up to 923 K in RPBE. Perhaps lower in rev-vdW-DF2, r²SCAN+rVV10 and optB88-vdW. The precursor's carbon has no sink in the model's main runs, so any that stays shuts the face, and limits the growth by assumption. A lack of deposition by the precursor alone, or a window's upper end, is therefore no sign that it's stable. In the other limit, if its carbon can also become graphite with no barrier, which may be too easy, the precursor alone first goes on depositing at 250 °C in rev-vdW-DF2. Only bare C atoms and chains become graphite, so any other fragments can jam the face, and delay that by over 100 K. Each functional takes free Co(Me-amd)2 at its own lowest spin, with 1 unpaired electron in rev-vdW-DF2, but 3 in r²SCAN+rVV10. On the face they all began from rev-vdW-DF2's spin, so one that favours another may bind it too weakly, by up to several tenths of an eV. Near or below the simulated amounts of C*, DFT's layers rebuild the face or react, so their saturation is unsure, and a real face may go on reacting.", "rev-vdW-DF2": 323.0, "r²SCAN+rVV10": 323.0, "optB88-vdW": 323.0}, {"member": "Co(acac)2", "note": "None up to 923 K in RPBE. Perhaps lower in rev-vdW-DF2, r²SCAN+rVV10 and optB88-vdW. With no Hubbard U, rev-vdW-DF2 forms CoO from its elements with a static energy of -1.58 eV, 32% less in size than r²SCAN+rVV10's -2.33, so it may miss an oxide. The precursor's carbon has no sink in the model's main runs, so any that stays shuts the face, and limits the growth by assumption. A lack of deposition by the precursor alone, or a window's upper end, is therefore no sign that it's stable. In the other limit, if its carbon can also become graphite with no barrier, which may be too easy, the precursor alone first goes on depositing at 150 °C in rev-vdW-DF2. Only bare C atoms and chains become graphite, so any other fragments can jam the face, and delay that by over 100 K. Each functional takes free Co(acac)2 at its own lowest spin, with 1 unpaired electron in rev-vdW-DF2, but 3 in r²SCAN+rVV10. On the face they all began from rev-vdW-DF2's spin, so one that favours another may bind it too weakly, by up to several tenths of an eV. Near or below the simulated amounts of C*, DFT's layers rebuild the face or react, so their saturation is unsure, and a real face may go on reacting.", "rev-vdW-DF2": 323.0, "r²SCAN+rVV10": 323.0, "optB88-vdW": 323.0}, {"member": "Co(acac)3", "note": "None up to 923 K in RPBE. Perhaps lower in rev-vdW-DF2, r²SCAN+rVV10 and optB88-vdW. With no Hubbard U, rev-vdW-DF2 forms CoO from its elements with a static energy of -1.58 eV, 32% less in size than r²SCAN+rVV10's -2.33, so it may miss an oxide. As the precursor lands, a ligand already lets go of much of its hold on the metal, so its binding includes that, and its first barriers aren't those of the whole molecule. Whether a search finds such a form is partly chance, and can make similar precursors' binding differ by over 2 eV. The precursor's carbon has no sink in the model's main runs, so any that stays shuts the face, and limits the growth by assumption. A lack of deposition by the precursor alone, or a window's upper end, is therefore no sign that it's stable. In the other limit, if its carbon can also become graphite with no barrier, which may be too easy, the precursor alone first goes on depositing at 175 °C in rev-vdW-DF2. Only bare C atoms and chains become graphite, so any other fragments can jam the face, and delay that by over 100 K. Near or below the simulated amounts of C*, DFT's layers rebuild the face or react, so their saturation is unsure, and a real face may go on reacting.", "rev-vdW-DF2": 323.0, "r²SCAN+rVV10": 323.0, "optB88-vdW": 323.0}, {"member": "Co(iPr-amd)2", "note": "None up to 923 K in RPBE. Perhaps lower in rev-vdW-DF2, r²SCAN+rVV10 and optB88-vdW. As the precursor lands, a ligand already lets go of much of its hold on the metal, so its binding includes that, and its first barriers aren't those of the whole molecule. Whether a search finds such a form is partly chance, and can make similar precursors' binding differ by over 2 eV. The precursor's carbon has no sink in the model's main runs, so any that stays shuts the face, and limits the growth by assumption. A lack of deposition by the precursor alone, or a window's upper end, is therefore no sign that it's stable. In the other limit, if its carbon can also become graphite with no barrier, which may be too easy, the precursor alone first goes on depositing at 375 °C in rev-vdW-DF2. Only bare C atoms and chains become graphite, so any other fragments can jam the face, and delay that by over 100 K. Each functional takes free Co(iPr-amd)2 at its own lowest spin, with 1 unpaired electron in rev-vdW-DF2, but 3 in r²SCAN+rVV10 and 3 in RPBE. On the face they all began from rev-vdW-DF2's spin, so one that favours another may bind it too weakly, by up to several tenths of an eV. Near or below the simulated amounts of C*, DFT's layers rebuild the face or react, so their saturation is unsure, and a real face may go on reacting.", "rev-vdW-DF2": 323.0, "r²SCAN+rVV10": 323.0, "optB88-vdW": 323.0}, {"member": "Co(tmeda)Cl2", "note": "None up to 923 K in RPBE. The precursor's carbon has no sink in the model's main runs, so any that stays shuts the face, and limits the growth by assumption. A lack of deposition by the precursor alone, or a window's upper end, is therefore no sign that it's stable. In the other limit, if its carbon can also become graphite with no barrier, which may be too easy, the precursor alone still stops up to 650 °C in rev-vdW-DF2. Other residues, or fragments that don't reach bare C, can still shut the face, so that is no sign of stability either.", "r²SCAN+rVV10": 498.0}, {"member": "Co2(CO)8", "note": "None up to 923 K in rev-vdW-DF2, r²SCAN+rVV10, optB88-vdW and RPBE. With no Hubbard U, rev-vdW-DF2 forms CoO from its elements with a static energy of -1.58 eV, 32% less in size than r²SCAN+rVV10's -2.33, so it may miss an oxide. The precursor's carbon has no sink in the model's main runs, so any that stays shuts the face, and limits the growth by assumption. A lack of deposition by the precursor alone, or a window's upper end, is therefore no sign that it's stable. In the other limit, if its carbon can also become graphite with no barrier, which may be too easy, the precursor alone first goes on depositing at 50 °C in rev-vdW-DF2. Only bare C atoms and chains become graphite, so any other fragments can jam the face, and delay that by over 100 K."}, {"member": "CoCp(CO)2", "note": "Perhaps lower in rev-vdW-DF2, r²SCAN+rVV10 and optB88-vdW. With no Hubbard U, rev-vdW-DF2 forms CoO from its elements with a static energy of -1.58 eV, 32% less in size than r²SCAN+rVV10's -2.33, so it may miss an oxide. The precursor's carbon has no sink in the model's main runs, so any that stays shuts the face, and limits the growth by assumption. A lack of deposition by the precursor alone, or a window's upper end, is therefore no sign that it's stable. In the other limit, if its carbon can also become graphite with no barrier, which may be too easy, the precursor alone first goes on depositing at 225 °C in rev-vdW-DF2. Only bare C atoms and chains become graphite, so any other fragments can jam the face, and delay that by over 100 K.", "rev-vdW-DF2": 323.0, "r²SCAN+rVV10": 323.0, "optB88-vdW": 323.0, "RPBE": 423.0}, {"member": "CoCp2", "note": "None up to 923 K in RPBE. Perhaps lower in rev-vdW-DF2, r²SCAN+rVV10 and optB88-vdW. The precursor's carbon has no sink in the model's main runs, so any that stays shuts the face, and limits the growth by assumption. A lack of deposition by the precursor alone, or a window's upper end, is therefore no sign that it's stable. In the other limit, if its carbon can also become graphite with no barrier, which may be too easy, the precursor alone first goes on depositing at 200 °C in rev-vdW-DF2. Only bare C atoms and chains become graphite, so any other fragments can jam the face, and delay that by over 100 K.", "rev-vdW-DF2": 323.0, "r²SCAN+rVV10": 323.0, "optB88-vdW": 323.0}]}, {"quantity": "the lowest temperature at which the precursor by itself goes on depositing if its carbon can also become graphite with no barrier, in K", "methods_and_checks": ["Our own mean-field simulations of thermal ALD on one face of the film, every 25 °C from 50 to 650 °C, with rate constants from plane-wave DFT: rev-vdW-DF2's structures and vibrations, and each functional's single points. Doses are 10 Pa of the precursor for 2 s and 100 Pa of each co-reactant for 10 s. optB88-vdW is close kin to rev-vdW-DF2, and RPBE has no dispersion, which can give a molecule a false barrier to landing. The model has only the film's own surface and buries free carbon only where a quantity says so, so it can miss the decomposition that ends a real window. It assumes that by-products never return, so that an uphill cycle can run, that a dose of Si or B limits itself, and that just one layer of a compound film can react in a cycle, and mixes freely. It also assumes that H and a co-reactant's own species don't crowd the precursor's, though in DFT's layers they do. Many windows rest on that, so a note gives rev-vdW-DF2's value with shared crowding where it differs. Each cycle has its own list of steps, whose choice can change a carbon-bearing precursor's growth hundreds of times, and decide whether there is any. A full layer can jam, since a step's products need their whole size in it, which can give a false lack of growth. Growth can be very sensitive to those sizes: making one residue 7% smaller cut one cycle's a hundredfold, and giving fragments that differ only in H their own sizes, in place of one, moved some onsets by over 200 K, in several functionals alike. Growth counts as the film's where it's near its composition, the precursor doesn't go on depositing with its residues, and no one foreign solid stays favoured, with over one atom a nm² of its foreign elements on the face, through all the doses (in unlimited growth, the precursor's) of the last cycle, or of most of the last ones where they swing. One usually is after some dose, so a real film may be impure. Growth doesn't count as self-limited where a longer dose of the precursor, or of a co-reactant with Al or Zn, was found to raise the deposit steeply, to several layers. All four functionals put every checked deposition from a halide, a carbonyl or RuO4 too far uphill, by about half of its enthalpy's mean size, so a lack of growth, or etching, may be false even where they agree. This model missed our pass mark against published processes (70% of each outcome right, and temperatures within 50 K, better than guessing their median and 75% in order). So did an earlier version, whose cases guided its changes. It ran at its own doses, on flat faces, and is fitted to no case, but wasn't built blind to any. Growth counted, self-limited or not, at any temperature that the paper tried, unless one foreign solid stayed favoured. The figures are rev-vdW-DF2's. Its new cases are too few for a pass. Of 6 processes that grew the metal, it grew it in 3, but all of those are just old cases with one more dose. In 6 that grew an oxide or a nitride, it grew no metal, but nothing else either. For 7 precursors, its temperatures of decomposition were a mean 219 K from the published ones (42% of the absolute temperature; +162 K with its sign), or 120 K (23%; +40 K) if their carbon can become graphite, against 85 K for guessing their median. Many of the published ones are only upper bounds, and one is disputed. On the old cases, which are no test of the changes, it grew the metal in 19 of the 24 that did (RPBE in 4, and rev-vdW-DF2 in 2 if every adsorbate crowds every other), and wrongly in 3 of the 11 that didn't. It was off by 78 K (16%; +58 K) in 18 lowest reported temperatures of growth, against 47 K for guessing, and by 267 K (50%; +255 K) in 8 of decomposition, or 126 K (24%; +37 K) with graphite, against 86 K. Temperatures outside 50 to 650 °C count as those ends, and without graphite 9 of the 15 precursors didn't decompose below 650 °C. Most of the processes that grew the metal burn the ligands of Ru, Rh or Ir, and none confirms the model's growth from a chloride, or of a silicide or an aluminide. The model also missed our pass mark on published processes for Co, Cu, Ni, Pt, W and four nitrides, with no silicide or aluminide among them. They were listed beforehand, but the model was then changed after runs on closely related cycles, and a few weren't calculated. In rev-vdW-DF2 it grew the metal in 13 of 15 that did (7 if every adsorbate crowds every other, and 4 in RPBE), though two of those were only a Cu precursor's own decomposition. The count stayed at 13 until more of nitrogen's steps were added, which made it 14, but that came after these results had been seen, so the gain is no test. It grew the metal in just 2 of 12 more that had been set aside as poorer tests. It grew a conducting nitride in 2 of 10 that did, and only from 450 °C. Of 28 that gave an oxide, another nitride or nothing, it wrongly grew the conductor in 11 (4 with that crowding), and nothing in 14. With O₂ or O₃ as the only co-reactant, all 12 processes of Co, Cu, Ni and W really gave oxides, but it gave the metal in 7. It was off by a mean 122 K (23% of the absolute temperature; +89 K with its sign) in 11 lowest reported temperatures of growth, most of all on the nitrides, against 79 K for guessing their median. In 11 temperatures of decomposition, many only bounds and none on Cu or Ni, it was off by 264 K (51%; +264 K), or 135 K (26%; +84 K) with graphite, against 66 K. Those figures count as 650 °C the 2 that didn't grow below that, and the 7 that didn't decompose (1 with graphite)."], "members": [{"member": "Co(CH2CHCH2)(CO)3", "note": "With shared crowding, 423 K. With no Hubbard U, rev-vdW-DF2 forms CoO from its elements with a static energy of -1.58 eV, 32% less in size than r²SCAN+rVV10's -2.33, so it may miss an oxide. The precursor's carbon has no sink in the model's main runs, so any that stays shuts the face, and limits the growth by assumption. A lack of deposition by the precursor alone, or a window's upper end, is therefore no sign that it's stable. In the other limit, if its carbon can also become graphite with no barrier, which may be too easy, the precursor alone first goes on depositing at 100 °C in rev-vdW-DF2. Only bare C atoms and chains become graphite, so any other fragments can jam the face, and delay that by over 100 K. Near or below the simulated amounts of C*, DFT's layers rebuild the face or react, so their saturation is unsure, and a real face may go on reacting.", "rev-vdW-DF2": 373.0, "r²SCAN+rVV10": 423.0, "optB88-vdW": 398.0, "RPBE": 423.0}, {"member": "Co(CO)3(NO)", "note": "No temperature can be given in RPBE. With no Hubbard U, rev-vdW-DF2 forms CoO from its elements with a static energy of -1.58 eV, 32% less in size than r²SCAN+rVV10's -2.33, so it may miss an oxide. The precursor's carbon has no sink in the model's main runs, so any that stays shuts the face, and limits the growth by assumption. A lack of deposition by the precursor alone, or a window's upper end, is therefore no sign that it's stable. In the other limit, if its carbon can also become graphite with no barrier, which may be too easy, the precursor alone first goes on depositing at 225 °C in rev-vdW-DF2. Only bare C atoms and chains become graphite, so any other fragments can jam the face, and delay that by over 100 K.", "rev-vdW-DF2": 498.0, "r²SCAN+rVV10": 448.0, "optB88-vdW": 498.0}, {"member": "Co(EtCp)2", "note": "No temperature can be given in RPBE. With shared crowding, 498 K. The precursor's carbon has no sink in the model's main runs, so any that stays shuts the face, and limits the growth by assumption. A lack of deposition by the precursor alone, or a window's upper end, is therefore no sign that it's stable. In the other limit, if its carbon can also become graphite with no barrier, which may be too easy, the precursor alone first goes on depositing at 200 °C in rev-vdW-DF2. Only bare C atoms and chains become graphite, so any other fragments can jam the face, and delay that by over 100 K. Near or below the simulated amounts of C*, DFT's layers rebuild the face or react, so their saturation is unsure, and a real face may go on reacting."}, {"member": "Co(Me-amd)2", "note": "No temperature can be given in RPBE. The precursor's carbon has no sink in the model's main runs, so any that stays shuts the face, and limits the growth by assumption. A lack of deposition by the precursor alone, or a window's upper end, is therefore no sign that it's stable. In the other limit, if its carbon can also become graphite with no barrier, which may be too easy, the precursor alone first goes on depositing at 250 °C in rev-vdW-DF2. Only bare C atoms and chains become graphite, so any other fragments can jam the face, and delay that by over 100 K. Each functional takes free Co(Me-amd)2 at its own lowest spin, with 1 unpaired electron in rev-vdW-DF2, but 3 in r²SCAN+rVV10. On the face they all began from rev-vdW-DF2's spin, so one that favours another may bind it too weakly, by up to several tenths of an eV. Near or below the simulated amounts of C*, DFT's layers rebuild the face or react, so their saturation is unsure, and a real face may go on reacting.", "rev-vdW-DF2": 523.0, "r²SCAN+rVV10": 573.0, "optB88-vdW": 548.0}, {"member": "Co(acac)2", "note": "No temperature can be given in RPBE. With no Hubbard U, rev-vdW-DF2 forms CoO from its elements with a static energy of -1.58 eV, 32% less in size than r²SCAN+rVV10's -2.33, so it may miss an oxide. The precursor's carbon has no sink in the model's main runs, so any that stays shuts the face, and limits the growth by assumption. A lack of deposition by the precursor alone, or a window's upper end, is therefore no sign that it's stable. In the other limit, if its carbon can also become graphite with no barrier, which may be too easy, the precursor alone first goes on depositing at 150 °C in rev-vdW-DF2. Only bare C atoms and chains become graphite, so any other fragments can jam the face, and delay that by over 100 K. Each functional takes free Co(acac)2 at its own lowest spin, with 1 unpaired electron in rev-vdW-DF2, but 3 in r²SCAN+rVV10. On the face they all began from rev-vdW-DF2's spin, so one that favours another may bind it too weakly, by up to several tenths of an eV. Near or below the simulated amounts of C*, DFT's layers rebuild the face or react, so their saturation is unsure, and a real face may go on reacting.", "rev-vdW-DF2": 423.0, "optB88-vdW": 423.0}, {"member": "Co(acac)3", "note": "No temperature can be given in RPBE. With no Hubbard U, rev-vdW-DF2 forms CoO from its elements with a static energy of -1.58 eV, 32% less in size than r²SCAN+rVV10's -2.33, so it may miss an oxide. As the precursor lands, a ligand already lets go of much of its hold on the metal, so its binding includes that, and its first barriers aren't those of the whole molecule. Whether a search finds such a form is partly chance, and can make similar precursors' binding differ by over 2 eV. The precursor's carbon has no sink in the model's main runs, so any that stays shuts the face, and limits the growth by assumption. A lack of deposition by the precursor alone, or a window's upper end, is therefore no sign that it's stable. In the other limit, if its carbon can also become graphite with no barrier, which may be too easy, the precursor alone first goes on depositing at 175 °C in rev-vdW-DF2. Only bare C atoms and chains become graphite, so any other fragments can jam the face, and delay that by over 100 K. Near or below the simulated amounts of C*, DFT's layers rebuild the face or react, so their saturation is unsure, and a real face may go on reacting.", "rev-vdW-DF2": 448.0, "optB88-vdW": 423.0}, {"member": "Co(iPr-amd)2", "note": "No temperature can be given in RPBE. As the precursor lands, a ligand already lets go of much of its hold on the metal, so its binding includes that, and its first barriers aren't those of the whole molecule. Whether a search finds such a form is partly chance, and can make similar precursors' binding differ by over 2 eV. The precursor's carbon has no sink in the model's main runs, so any that stays shuts the face, and limits the growth by assumption. A lack of deposition by the precursor alone, or a window's upper end, is therefore no sign that it's stable. In the other limit, if its carbon can also become graphite with no barrier, which may be too easy, the precursor alone first goes on depositing at 375 °C in rev-vdW-DF2. Only bare C atoms and chains become graphite, so any other fragments can jam the face, and delay that by over 100 K. Each functional takes free Co(iPr-amd)2 at its own lowest spin, with 1 unpaired electron in rev-vdW-DF2, but 3 in r²SCAN+rVV10 and 3 in RPBE. On the face they all began from rev-vdW-DF2's spin, so one that favours another may bind it too weakly, by up to several tenths of an eV. Near or below the simulated amounts of C*, DFT's layers rebuild the face or react, so their saturation is unsure, and a real face may go on reacting.", "rev-vdW-DF2": 648.0, "optB88-vdW": 648.0}, {"member": "Co(tmeda)Cl2", "note": "No temperature can be given in rev-vdW-DF2, r²SCAN+rVV10, optB88-vdW and RPBE. The precursor's carbon has no sink in the model's main runs, so any that stays shuts the face, and limits the growth by assumption. A lack of deposition by the precursor alone, or a window's upper end, is therefore no sign that it's stable. In the other limit, if its carbon can also become graphite with no barrier, which may be too easy, the precursor alone still stops up to 650 °C in rev-vdW-DF2. Other residues, or fragments that don't reach bare C, can still shut the face, so that is no sign of stability either."}, {"member": "Co2(CO)8", "note": "Perhaps lower in rev-vdW-DF2, r²SCAN+rVV10, optB88-vdW and RPBE. With no Hubbard U, rev-vdW-DF2 forms CoO from its elements with a static energy of -1.58 eV, 32% less in size than r²SCAN+rVV10's -2.33, so it may miss an oxide. The precursor's carbon has no sink in the model's main runs, so any that stays shuts the face, and limits the growth by assumption. A lack of deposition by the precursor alone, or a window's upper end, is therefore no sign that it's stable. In the other limit, if its carbon can also become graphite with no barrier, which may be too easy, the precursor alone first goes on depositing at 50 °C in rev-vdW-DF2. Only bare C atoms and chains become graphite, so any other fragments can jam the face, and delay that by over 100 K.", "rev-vdW-DF2": 323.0, "r²SCAN+rVV10": 323.0, "optB88-vdW": 323.0, "RPBE": 323.0}, {"member": "CoCp(CO)2", "note": "With shared crowding, 523 K. With no Hubbard U, rev-vdW-DF2 forms CoO from its elements with a static energy of -1.58 eV, 32% less in size than r²SCAN+rVV10's -2.33, so it may miss an oxide. The precursor's carbon has no sink in the model's main runs, so any that stays shuts the face, and limits the growth by assumption. A lack of deposition by the precursor alone, or a window's upper end, is therefore no sign that it's stable. In the other limit, if its carbon can also become graphite with no barrier, which may be too easy, the precursor alone first goes on depositing at 225 °C in rev-vdW-DF2. Only bare C atoms and chains become graphite, so any other fragments can jam the face, and delay that by over 100 K.", "rev-vdW-DF2": 498.0, "r²SCAN+rVV10": 548.0, "optB88-vdW": 548.0, "RPBE": 548.0}, {"member": "CoCp2", "note": "No temperature can be given in RPBE. With shared crowding, 498 K. The precursor's carbon has no sink in the model's main runs, so any that stays shuts the face, and limits the growth by assumption. A lack of deposition by the precursor alone, or a window's upper end, is therefore no sign that it's stable. In the other limit, if its carbon can also become graphite with no barrier, which may be too easy, the precursor alone first goes on depositing at 200 °C in rev-vdW-DF2. Only bare C atoms and chains become graphite, so any other fragments can jam the face, and delay that by over 100 K.", "r²SCAN+rVV10": 523.0, "optB88-vdW": 523.0}]}, {"quantity": "the width of the film's window of self-limited growth up to 400 °C, in K (25 for each temperature in it)", "methods_and_checks": ["Our own mean-field simulations of thermal ALD on one face of the film, every 25 °C from 50 to 650 °C, with rate constants from plane-wave DFT: rev-vdW-DF2's structures and vibrations, and each functional's single points. Doses are 10 Pa of the precursor for 2 s and 100 Pa of each co-reactant for 10 s. optB88-vdW is close kin to rev-vdW-DF2, and RPBE has no dispersion, which can give a molecule a false barrier to landing. The model has only the film's own surface and buries free carbon only where a quantity says so, so it can miss the decomposition that ends a real window. It assumes that by-products never return, so that an uphill cycle can run, that a dose of Si or B limits itself, and that just one layer of a compound film can react in a cycle, and mixes freely. It also assumes that H and a co-reactant's own species don't crowd the precursor's, though in DFT's layers they do. Many windows rest on that, so a note gives rev-vdW-DF2's value with shared crowding where it differs. Each cycle has its own list of steps, whose choice can change a carbon-bearing precursor's growth hundreds of times, and decide whether there is any. A full layer can jam, since a step's products need their whole size in it, which can give a false lack of growth. Growth can be very sensitive to those sizes: making one residue 7% smaller cut one cycle's a hundredfold, and giving fragments that differ only in H their own sizes, in place of one, moved some onsets by over 200 K, in several functionals alike. Growth counts as the film's where it's near its composition, the precursor doesn't go on depositing with its residues, and no one foreign solid stays favoured, with over one atom a nm² of its foreign elements on the face, through all the doses (in unlimited growth, the precursor's) of the last cycle, or of most of the last ones where they swing. One usually is after some dose, so a real film may be impure. Growth doesn't count as self-limited where a longer dose of the precursor, or of a co-reactant with Al or Zn, was found to raise the deposit steeply, to several layers. All four functionals put every checked deposition from a halide, a carbonyl or RuO4 too far uphill, by about half of its enthalpy's mean size, so a lack of growth, or etching, may be false even where they agree. This model missed our pass mark against published processes (70% of each outcome right, and temperatures within 50 K, better than guessing their median and 75% in order). So did an earlier version, whose cases guided its changes. It ran at its own doses, on flat faces, and is fitted to no case, but wasn't built blind to any. Growth counted, self-limited or not, at any temperature that the paper tried, unless one foreign solid stayed favoured. The figures are rev-vdW-DF2's. Its new cases are too few for a pass. Of 6 processes that grew the metal, it grew it in 3, but all of those are just old cases with one more dose. In 6 that grew an oxide or a nitride, it grew no metal, but nothing else either. For 7 precursors, its temperatures of decomposition were a mean 219 K from the published ones (42% of the absolute temperature; +162 K with its sign), or 120 K (23%; +40 K) if their carbon can become graphite, against 85 K for guessing their median. Many of the published ones are only upper bounds, and one is disputed. On the old cases, which are no test of the changes, it grew the metal in 19 of the 24 that did (RPBE in 4, and rev-vdW-DF2 in 2 if every adsorbate crowds every other), and wrongly in 3 of the 11 that didn't. It was off by 78 K (16%; +58 K) in 18 lowest reported temperatures of growth, against 47 K for guessing, and by 267 K (50%; +255 K) in 8 of decomposition, or 126 K (24%; +37 K) with graphite, against 86 K. Temperatures outside 50 to 650 °C count as those ends, and without graphite 9 of the 15 precursors didn't decompose below 650 °C. Most of the processes that grew the metal burn the ligands of Ru, Rh or Ir, and none confirms the model's growth from a chloride, or of a silicide or an aluminide. The model also missed our pass mark on published processes for Co, Cu, Ni, Pt, W and four nitrides, with no silicide or aluminide among them. They were listed beforehand, but the model was then changed after runs on closely related cycles, and a few weren't calculated. In rev-vdW-DF2 it grew the metal in 13 of 15 that did (7 if every adsorbate crowds every other, and 4 in RPBE), though two of those were only a Cu precursor's own decomposition. The count stayed at 13 until more of nitrogen's steps were added, which made it 14, but that came after these results had been seen, so the gain is no test. It grew the metal in just 2 of 12 more that had been set aside as poorer tests. It grew a conducting nitride in 2 of 10 that did, and only from 450 °C. Of 28 that gave an oxide, another nitride or nothing, it wrongly grew the conductor in 11 (4 with that crowding), and nothing in 14. With O₂ or O₃ as the only co-reactant, all 12 processes of Co, Cu, Ni and W really gave oxides, but it gave the metal in 7. It was off by a mean 122 K (23% of the absolute temperature; +89 K with its sign) in 11 lowest reported temperatures of growth, most of all on the nitrides, against 79 K for guessing their median. In 11 temperatures of decomposition, many only bounds and none on Cu or Ni, it was off by 264 K (51%; +264 K), or 135 K (26%; +84 K) with graphite, against 66 K. Those figures count as 650 °C the 2 that didn't grow below that, and the 7 that didn't decompose (1 with graphite)."], "members": [{"member": "Co(CH2CHCH2)(CO)3", "note": "With shared crowding, 0 K. The precursor's own deposition leaves 25 K of rev-vdW-DF2's window if its carbon can also become graphite with no barrier. At 250 °C rev-vdW-DF2 favours solid C after Co(CH2CHCH2)(CO)3, by 1.08 eV an atom; and Co3O4 after O2, by 0.77 eV an atom. The model keeps such atoms on top, for another dose to remove, so a real film may be less pure, or that solid. With O2 or O3 alone, all 12 checked published processes of Co, Cu, Ni and W gave oxides, which can't grow in these cycles, so the growth of metallic Co is probably false. With no Hubbard U, rev-vdW-DF2 forms CoO from its elements with a static energy of -1.58 eV, 32% less in size than r²SCAN+rVV10's -2.33, so it may miss an oxide. The precursor's carbon has no sink in the model's main runs, so any that stays shuts the face, and limits the growth by assumption. A lack of deposition by the precursor alone, or a window's upper end, is therefore no sign that it's stable. In the other limit, if its carbon can also become graphite with no barrier, which may be too easy, the precursor alone first goes on depositing at 100 °C in rev-vdW-DF2. Only bare C atoms and chains become graphite, so any other fragments can jam the face, and delay that by over 100 K. CoO leaves as fast as its vapour pressure in the model allows at 650 °C in RPBE. That rate is an upper bound, and the pressure can be several powers of ten off, so any etching, onset or end of growth there is unsure. Near or below the simulated amounts of C*, DFT's layers rebuild the face or react, so their saturation is unsure, and a real face may go on reacting.", "rev-vdW-DF2": 325.0, "optB88-vdW": 300.0, "RPBE": 250.0}, {"member": "Co(CO)3(NO)", "note": "With O2 or O3 alone, all 12 checked published processes of Co, Cu, Ni and W gave oxides, which can't grow in these cycles, so the growth of metallic Co is probably false. With no Hubbard U, rev-vdW-DF2 forms CoO from its elements with a static energy of -1.58 eV, 32% less in size than r²SCAN+rVV10's -2.33, so it may miss an oxide. The precursor's carbon has no sink in the model's main runs, so any that stays shuts the face, and limits the growth by assumption. A lack of deposition by the precursor alone, or a window's upper end, is therefore no sign that it's stable. In the other limit, if its carbon can also become graphite with no barrier, which may be too easy, the precursor alone first goes on depositing at 225 °C in rev-vdW-DF2. Only bare C atoms and chains become graphite, so any other fragments can jam the face, and delay that by over 100 K. CoO leaves as fast as its vapour pressure in the model allows at 650 °C in RPBE. That rate is an upper bound, and the pressure can be several powers of ten off, so any etching, onset or end of growth there is unsure. Growth counts as self-limited at 275 °C in RPBE, but may not be saturated, since at up to 100 K less the deposit rises steeply with a longer dose.", "rev-vdW-DF2": 0.0, "r²SCAN+rVV10": 0.0, "optB88-vdW": 0.0, "RPBE": 50.0}, {"member": "Co(EtCp)2", "note": "With shared crowding, 0 K. The precursor's own deposition leaves 0 K of rev-vdW-DF2's window if its carbon can also become graphite with no barrier. At 350 °C rev-vdW-DF2 favours solid C after Co(EtCp)2, by 0.72 eV an atom; and Co3O4 after O2, by 0.69 eV an atom. The model keeps such atoms on top, for another dose to remove, so a real film may be less pure, or that solid. With O2 or O3 alone, all 12 checked published processes of Co, Cu, Ni and W gave oxides, which can't grow in these cycles, so the growth of metallic Co is probably false. With no Hubbard U, rev-vdW-DF2 forms CoO from its elements with a static energy of -1.58 eV, 32% less in size than r²SCAN+rVV10's -2.33, so it may miss an oxide. The precursor's carbon has no sink in the model's main runs, so any that stays shuts the face, and limits the growth by assumption. A lack of deposition by the precursor alone, or a window's upper end, is therefore no sign that it's stable. In the other limit, if its carbon can also become graphite with no barrier, which may be too easy, the precursor alone first goes on depositing at 200 °C in rev-vdW-DF2. Only bare C atoms and chains become graphite, so any other fragments can jam the face, and delay that by over 100 K. CoO leaves as fast as its vapour pressure in the model allows at 650 °C in RPBE. That rate is an upper bound, and the pressure can be several powers of ten off, so any etching, onset or end of growth there is unsure. Near or below the simulated amounts of C*, DFT's layers rebuild the face or react, so their saturation is unsure, and a real face may go on reacting.", "rev-vdW-DF2": 150.0, "r²SCAN+rVV10": 50.0, "RPBE": 0.0}, {"member": "Co(Me-amd)2", "note": "With shared crowding, 0 K. The precursor's own deposition leaves 0 K of rev-vdW-DF2's window if its carbon can also become graphite with no barrier. At 350 °C rev-vdW-DF2 favours solid C after Co(Me-amd)2, by 0.81 eV an atom; and Co3O4 after O2, by 0.69 eV an atom. The model keeps such atoms on top, for another dose to remove, so a real film may be less pure, or that solid. With O2 or O3 alone, all 12 checked published processes of Co, Cu, Ni and W gave oxides, which can't grow in these cycles, so the growth of metallic Co is probably false. With no Hubbard U, rev-vdW-DF2 forms CoO from its elements with a static energy of -1.58 eV, 32% less in size than r²SCAN+rVV10's -2.33, so it may miss an oxide. The precursor's carbon has no sink in the model's main runs, so any that stays shuts the face, and limits the growth by assumption. A lack of deposition by the precursor alone, or a window's upper end, is therefore no sign that it's stable. In the other limit, if its carbon can also become graphite with no barrier, which may be too easy, the precursor alone first goes on depositing at 250 °C in rev-vdW-DF2. Only bare C atoms and chains become graphite, so any other fragments can jam the face, and delay that by over 100 K. CoO leaves as fast as its vapour pressure in the model allows at 650 °C in RPBE. That rate is an upper bound, and the pressure can be several powers of ten off, so any etching, onset or end of growth there is unsure. Each functional takes free Co(Me-amd)2 at its own lowest spin, with 1 unpaired electron in rev-vdW-DF2, but 3 in r²SCAN+rVV10. On the face they all began from rev-vdW-DF2's spin, so one that favours another may bind it too weakly, by up to several tenths of an eV. Near or below the simulated amounts of C*, DFT's layers rebuild the face or react, so their saturation is unsure, and a real face may go on reacting.", "r²SCAN+rVV10": 50.0, "optB88-vdW": 75.0, "RPBE": 0.0}, {"member": "Co(acac)2", "note": "With shared crowding, 0 K. The precursor's own deposition leaves 0 K of rev-vdW-DF2's window if its carbon can also become graphite with no barrier. At 325 °C rev-vdW-DF2 favours solid C after Co(acac)2, by 0.84 eV an atom; and Co3O4 after O2, by 0.71 eV an atom. The model keeps such atoms on top, for another dose to remove, so a real film may be less pure, or that solid. With O2 or O3 alone, all 12 checked published processes of Co, Cu, Ni and W gave oxides, which can't grow in these cycles, so the growth of metallic Co is probably false. With no Hubbard U, rev-vdW-DF2 forms CoO from its elements with a static energy of -1.58 eV, 32% less in size than r²SCAN+rVV10's -2.33, so it may miss an oxide. The precursor's carbon has no sink in the model's main runs, so any that stays shuts the face, and limits the growth by assumption. A lack of deposition by the precursor alone, or a window's upper end, is therefore no sign that it's stable. In the other limit, if its carbon can also become graphite with no barrier, which may be too easy, the precursor alone first goes on depositing at 150 °C in rev-vdW-DF2. Only bare C atoms and chains become graphite, so any other fragments can jam the face, and delay that by over 100 K. CoO leaves as fast as its vapour pressure in the model allows at 650 °C in RPBE. That rate is an upper bound, and the pressure can be several powers of ten off, so any etching, onset or end of growth there is unsure. Each functional takes free Co(acac)2 at its own lowest spin, with 1 unpaired electron in rev-vdW-DF2, but 3 in r²SCAN+rVV10. On the face they all began from rev-vdW-DF2's spin, so one that favours another may bind it too weakly, by up to several tenths of an eV. At 225 °C in rev-vdW-DF2 the cycles don't settle, but swing, and their mean is given. Such swings need the model's uniform layer, and may not be real. Near or below the simulated amounts of C*, DFT's layers rebuild the face or react, so their saturation is unsure, and a real face may go on reacting.", "rev-vdW-DF2": 175.0, "r²SCAN+rVV10": 150.0, "optB88-vdW": 150.0, "RPBE": 0.0}, {"member": "Co(acac)3", "note": "With shared crowding, 0 K. The precursor's own deposition leaves 0 K of rev-vdW-DF2's window if its carbon can also become graphite with no barrier. At 325 °C rev-vdW-DF2 favours solid C after Co(acac)3, by 0.75 eV an atom; and Co3O4 after O2, by 0.71 eV an atom. The model keeps such atoms on top, for another dose to remove, so a real film may be less pure, or that solid. With O2 or O3 alone, all 12 checked published processes of Co, Cu, Ni and W gave oxides, which can't grow in these cycles, so the growth of metallic Co is probably false. With no Hubbard U, rev-vdW-DF2 forms CoO from its elements with a static energy of -1.58 eV, 32% less in size than r²SCAN+rVV10's -2.33, so it may miss an oxide. As the precursor lands, a ligand already lets go of much of its hold on the metal, so its binding includes that, and its first barriers aren't those of the whole molecule. Whether a search finds such a form is partly chance, and can make similar precursors' binding differ by over 2 eV. The precursor's carbon has no sink in the model's main runs, so any that stays shuts the face, and limits the growth by assumption. A lack of deposition by the precursor alone, or a window's upper end, is therefore no sign that it's stable. In the other limit, if its carbon can also become graphite with no barrier, which may be too easy, the precursor alone first goes on depositing at 175 °C in rev-vdW-DF2. Only bare C atoms and chains become graphite, so any other fragments can jam the face, and delay that by over 100 K. CoO leaves as fast as its vapour pressure in the model allows at 650 °C in RPBE. That rate is an upper bound, and the pressure can be several powers of ten off, so any etching, onset or end of growth there is unsure. Near or below the simulated amounts of C*, DFT's layers rebuild the face or react, so their saturation is unsure, and a real face may go on reacting.", "rev-vdW-DF2": 200.0, "r²SCAN+rVV10": 50.0, "optB88-vdW": 150.0, "RPBE": 0.0}, {"member": "Co(iPr-amd)2", "note": "With shared crowding, 0 K. The precursor's own deposition leaves 50 K of rev-vdW-DF2's window if its carbon can also become graphite with no barrier. At 375 °C rev-vdW-DF2 favours solid C after Co(iPr-amd)2, by 0.69 eV an atom; and Co3O4 after O2, by 0.67 eV an atom. The model keeps such atoms on top, for another dose to remove, so a real film may be less pure, or that solid. With O2 or O3 alone, all 12 checked published processes of Co, Cu, Ni and W gave oxides, which can't grow in these cycles, so the growth of metallic Co is probably false. With no Hubbard U, rev-vdW-DF2 forms CoO from its elements with a static energy of -1.58 eV, 32% less in size than r²SCAN+rVV10's -2.33, so it may miss an oxide. As the precursor lands, a ligand already lets go of much of its hold on the metal, so its binding includes that, and its first barriers aren't those of the whole molecule. Whether a search finds such a form is partly chance, and can make similar precursors' binding differ by over 2 eV. The precursor's carbon has no sink in the model's main runs, so any that stays shuts the face, and limits the growth by assumption. A lack of deposition by the precursor alone, or a window's upper end, is therefore no sign that it's stable. In the other limit, if its carbon can also become graphite with no barrier, which may be too easy, the precursor alone first goes on depositing at 375 °C in rev-vdW-DF2. Only bare C atoms and chains become graphite, so any other fragments can jam the face, and delay that by over 100 K. CoO leaves as fast as its vapour pressure in the model allows at 650 °C in RPBE. That rate is an upper bound, and the pressure can be several powers of ten off, so any etching, onset or end of growth there is unsure. Each functional takes free Co(iPr-amd)2 at its own lowest spin, with 1 unpaired electron in rev-vdW-DF2, but 3 in r²SCAN+rVV10 and 3 in RPBE. On the face they all began from rev-vdW-DF2's spin, so one that favours another may bind it too weakly, by up to several tenths of an eV. Near or below the simulated amounts of C*, DFT's layers rebuild the face or react, so their saturation is unsure, and a real face may go on reacting.", "rev-vdW-DF2": 75.0, "r²SCAN+rVV10": 100.0, "optB88-vdW": 75.0, "RPBE": 0.0}, {"member": "Co(tmeda)Cl2", "note": "With no Hubbard U, rev-vdW-DF2 forms CoO from its elements with a static energy of -1.58 eV, 32% less in size than r²SCAN+rVV10's -2.33, so it may miss an oxide. The precursor's carbon has no sink in the model's main runs, so any that stays shuts the face, and limits the growth by assumption. A lack of deposition by the precursor alone, or a window's upper end, is therefore no sign that it's stable. In the other limit, if its carbon can also become graphite with no barrier, which may be too easy, the precursor alone still stops up to 650 °C in rev-vdW-DF2. Other residues, or fragments that don't reach bare C, can still shut the face, so that is no sign of stability either. CoO leaves as fast as its vapour pressure in the model allows at 650 °C in RPBE. That rate is an upper bound, and the pressure can be several powers of ten off, so any etching, onset or end of growth there is unsure.", "rev-vdW-DF2": 0.0, "r²SCAN+rVV10": 0.0, "optB88-vdW": 0.0, "RPBE": 0.0}, {"member": "Co2(CO)8", "note": "With shared crowding, 0 K. At 50 °C rev-vdW-DF2 favours solid Co3O4 after O2, by 0.91 eV an atom. The model keeps such atoms on top, for another dose to remove, so a real film may be less pure, or that solid. With O2 or O3 alone, all 12 checked published processes of Co, Cu, Ni and W gave oxides, which can't grow in these cycles, so the growth of metallic Co is probably false. With no Hubbard U, rev-vdW-DF2 forms CoO from its elements with a static energy of -1.58 eV, 32% less in size than r²SCAN+rVV10's -2.33, so it may miss an oxide. The precursor's carbon has no sink in the model's main runs, so any that stays shuts the face, and limits the growth by assumption. A lack of deposition by the precursor alone, or a window's upper end, is therefore no sign that it's stable. In the other limit, if its carbon can also become graphite with no barrier, which may be too easy, the precursor alone first goes on depositing at 50 °C in rev-vdW-DF2. Only bare C atoms and chains become graphite, so any other fragments can jam the face, and delay that by over 100 K. CoO leaves as fast as its vapour pressure in the model allows at 650 °C in RPBE. That rate is an upper bound, and the pressure can be several powers of ten off, so any etching, onset or end of growth there is unsure.", "r²SCAN+rVV10": 0.0, "RPBE": 0.0}, {"member": "CoCl2", "note": "With O2 or O3 alone, all 12 checked published processes of Co, Cu, Ni and W gave oxides, which can't grow in these cycles, so the growth of metallic Co is probably false. For this halide the functionals may err downhill. rev-vdW-DF2's enthalpy of 1/2 [CoCl2]2(g) → Co(s) + Cl2(g) at 25 °C is 0.99 eV, 40% under ωB97M-V's 1.66 (which uses the metal's measured sublimation), and optB88-vdW's is near it. So their growth, above all by the precursor alone, may be false or begin too cold. With no Hubbard U, rev-vdW-DF2 forms CoO from its elements with a static energy of -1.58 eV, 32% less in size than r²SCAN+rVV10's -2.33, so it may miss an oxide. CoO leaves as fast as its vapour pressure in the model allows at 650 °C in RPBE. That rate is an upper bound, and the pressure can be several powers of ten off, so any etching, onset or end of growth there is unsure. In rev-vdW-DF2 CoCl2's dose is over 10,000 times its vapour pressure at 50 to 225 °C, so it would probably just condense there. The model doesn't let it, so any growth there may be false.", "rev-vdW-DF2": 0.0, "r²SCAN+rVV10": 0.0, "optB88-vdW": 0.0, "RPBE": 0.0}, {"member": "CoCp(CO)2", "note": "With shared crowding, 0 K. The precursor's own deposition leaves 25 K of rev-vdW-DF2's window if its carbon can also become graphite with no barrier. At 300 °C rev-vdW-DF2 favours solid C after CoCp(CO)2, by 0.99 eV an atom; and Co3O4 after O2, by 0.73 eV an atom. The model keeps such atoms on top, for another dose to remove, so a real film may be less pure, or that solid. With O2 or O3 alone, all 12 checked published processes of Co, Cu, Ni and W gave oxides, which can't grow in these cycles, so the growth of metallic Co is probably false. With no Hubbard U, rev-vdW-DF2 forms CoO from its elements with a static energy of -1.58 eV, 32% less in size than r²SCAN+rVV10's -2.33, so it may miss an oxide. The precursor's carbon has no sink in the model's main runs, so any that stays shuts the face, and limits the growth by assumption. A lack of deposition by the precursor alone, or a window's upper end, is therefore no sign that it's stable. In the other limit, if its carbon can also become graphite with no barrier, which may be too easy, the precursor alone first goes on depositing at 225 °C in rev-vdW-DF2. Only bare C atoms and chains become graphite, so any other fragments can jam the face, and delay that by over 100 K. CoO leaves as fast as its vapour pressure in the model allows at 650 °C in RPBE. That rate is an upper bound, and the pressure can be several powers of ten off, so any etching, onset or end of growth there is unsure. ", "rev-vdW-DF2": 225.0, "r²SCAN+rVV10": 100.0, "optB88-vdW": 75.0, "RPBE": 75.0}, {"member": "CoCp2", "note": "With shared crowding, 0 K. The precursor's own deposition leaves 0 K of rev-vdW-DF2's window if its carbon can also become graphite with no barrier. At 350 °C rev-vdW-DF2 favours solid C after CoCp2, by 0.90 eV an atom; and Co3O4 after O2, by 0.69 eV an atom. The model keeps such atoms on top, for another dose to remove, so a real film may be less pure, or that solid. With O2 or O3 alone, all 12 checked published processes of Co, Cu, Ni and W gave oxides, which can't grow in these cycles, so the growth of metallic Co is probably false. With no Hubbard U, rev-vdW-DF2 forms CoO from its elements with a static energy of -1.58 eV, 32% less in size than r²SCAN+rVV10's -2.33, so it may miss an oxide. The precursor's carbon has no sink in the model's main runs, so any that stays shuts the face, and limits the growth by assumption. A lack of deposition by the precursor alone, or a window's upper end, is therefore no sign that it's stable. In the other limit, if its carbon can also become graphite with no barrier, which may be too easy, the precursor alone first goes on depositing at 200 °C in rev-vdW-DF2. Only bare C atoms and chains become graphite, so any other fragments can jam the face, and delay that by over 100 K. CoO leaves as fast as its vapour pressure in the model allows at 650 °C in RPBE. That rate is an upper bound, and the pressure can be several powers of ten off, so any etching, onset or end of growth there is unsure.", "rev-vdW-DF2": 150.0, "r²SCAN+rVV10": 50.0, "optB88-vdW": 100.0, "RPBE": 0.0}, {"member": "CoH(PF3)4", "note": "With O2 or O3 alone, all 12 checked published processes of Co, Cu, Ni and W gave oxides, which can't grow in these cycles, so the growth of metallic Co is probably false. With no Hubbard U, rev-vdW-DF2 forms CoO from its elements with a static energy of -1.58 eV, 32% less in size than r²SCAN+rVV10's -2.33, so it may miss an oxide. CoO leaves as fast as its vapour pressure in the model allows at 650 °C in RPBE. That rate is an upper bound, and the pressure can be several powers of ten off, so any etching, onset or end of growth there is unsure.", "rev-vdW-DF2": 0.0, "r²SCAN+rVV10": 0.0, "optB88-vdW": 0.0, "RPBE": 0.0}]}]}